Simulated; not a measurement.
{"formula": "Mn2RhS4", "space_group": "Imma", "property": "plasma frequency and Fermi velocity", "method": {"name": "r²SCAN", "program": "The DFT code and BoltzTraP2 26.3.1", "known_error": "In our tests on 28 metals, its plasma frequencies missed the measured ones by 13% in the median and were mostly too high, most of all in the magnets Fe and FeSn, at 1.7 and 2.6 times the measured."}, "notes": ["BoltzTraP2 interpolated the bands from 595 irreducible k-points. The sums over the Fermi surface are at 300 K, without spin–orbit coupling. The plasma frequency is Drude's, unscreened. All electrons are taken to have one mean free path λ, which isn't calculated. Correlations that make electrons heavier are left out.", "These are the figures of the magnetic order that is given, and can change much with that order.", "The remaining notes are on the crystal's structure and ground state.", "Without a U, r²SCAN can turn an insulating sulfide or selenide with moments into a metal, as r²SCAN did GaV₄S₈ in our tests, though most such metals had no gap in HSE06 either.", "r²SCAN can give a metal moments that are too large, or that the real one lacks, and can choose the wrong order."], "caution": "Some of these results are doubtful; see the notes after them.", "values": {"plasma_frequency_eV": 1.08, "rms_fermi_velocity_1e5_m_per_s": 2.17, "resistivity_times_mean_free_path_1e-16_ohm_m2": 93.7, "lowest_plasma_frequency_eV": 0.94, "highest_plasma_frequency_eV": 1.29, "resistivity_times_mean_free_path_along_best_axis_1e-16_ohm_m2": 66.6, "resistivity_times_mean_free_path_along_worst_axis_1e-16_ohm_m2": 119}, "structure": {"cell": {"a": 6.963, "b": 7.163, "c": 10.284}, "sites": [["Mn", "4c", 0.25, 0.25, 0.25], ["Mn", "4e", 0, 0.25, 0.6347], ["Rh", "4a", 0, 0, 0], ["S", "8h", 0, 0.0198, 0.2306], ["S", "8i", 0.228, 0.25, 0.0042]], "relaxed_in": "r²SCAN", "starting_structure": "a guess, made by putting other elements into another crystal's structure, and relaxing or resizing it with learned potentials"}, "ground_state": {"method": "r²SCAN", "program": "dft", "energy_above_hull_meV_per_atom": 31, "magnetic_order": "antiferromagnetic"}, "notes_on_the_results": {"notes": ["The plasma frequency is 1.29 eV along c, 0.99 along a and 0.94 along b, with a root mean square of 1.08. On their own k-mesh, these sums have 0.17 states per eV and atom at the Fermi level.", "The resistivity times λ is 66.6 × 10⁻¹⁶ Ω m² along c, 116 along b and 119 along a, with a harmonic mean of 93.7.", "In this method it has few carriers, whose number rests on a slight overlap of the bands, so these figures are only rough."]}, "run_times": {"this_property": ["r²SCAN single point with band energies, 5 runs (14 atoms, 400 k-points, spin-polarised): from 44 s (bands at 88 k-points) to 2.1 min (bands at 595 k-points) on 16 vCPUs (AMD EPYC), summing to 7.5 min.", "BoltzTraP2, band interpolation and Boltzmann transport, 3 runs (14 atoms, 6 bands): from 3 s (88 irreducible k-points) to 3 s (595 irreducible k-points) on 4 vCPUs (AMD EPYC), summing to 9 s.", "Together these used 2.0 vCPU-hours."]}}